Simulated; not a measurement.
{"formula": "Hf3AuGa3", "space_group": "C2/m", "property": "plasma frequency and Fermi velocity", "method": {"name": "r²SCAN", "program": "The DFT code and BoltzTraP2 26.3.1", "known_error": "In our tests on 28 metals, its plasma frequencies missed the measured ones by 13% in the median and were mostly too high, most of all in the magnets Fe and FeSn, at 1.7 and 2.6 times the measured."}, "notes": ["BoltzTraP2 interpolated the bands from 614 irreducible k-points. The sums over the Fermi surface are at 300 K, without spin–orbit coupling. The plasma frequency is Drude's, unscreened. All electrons are taken to have one mean free path λ, which isn't calculated. Correlations that make electrons heavier are left out."], "structure": {"cell": {"a": 10.213, "b": 4.016, "c": 13.191, "beta": 108.77}, "sites": [["Hf", "4i", 0.0119, 0, 0.3674], ["Hf", "4i", 0.1108, 0, 0.9237], ["Hf", "4i", 0.2356, 0, 0.2201], ["Au", "4i", 0.2708, 0, 0.6147], ["Ga", "4i", 0.3758, 0, 0.4559], ["Ga", "4i", 0.3859, 0, 0.9274], ["Ga", "4i", 0.4905, 0, 0.7788]], "relaxed_in": "r²SCAN", "starting_structure": "a guess, made by putting other elements into a known structure and scaling its cell"}, "values": {"plasma_frequency_eV": 2.83, "rms_fermi_velocity_1e5_m_per_s": 3.01, "resistivity_times_mean_free_path_1e-16_ohm_m2": 21.2, "lowest_plasma_frequency_eV": 2.59, "highest_plasma_frequency_eV": 3.12, "resistivity_times_mean_free_path_along_best_axis_1e-16_ohm_m2": 17.5, "resistivity_times_mean_free_path_along_worst_axis_1e-16_ohm_m2": 24.2}, "ground_state": {"method": "r²SCAN", "program": "dft", "energy_above_hull_meV_per_atom": 36, "magnetic_order": "none"}, "notes_on_the_results": {"notes": ["The plasma frequency is 3.12 eV at 6° from [10−1], 2.77 along b and 2.59 at 9° from [101], with a root mean square of 2.83. On their own k-mesh, these sums have 0.62 states per eV and atom at the Fermi level.", "The resistivity times λ is 17.5 × 10⁻¹⁶ Ω m² at 16° from c, 23.3 along b and 24.2 at 16° from the normal to the bc plane, with a harmonic mean of 21.2."]}, "run_times": {"this_property": ["r²SCAN single point with band energies, 5 runs (14 atoms, 200 k-points): from 27 s (bands at 82 k-points) to 78 s (bands at 614 k-points) on 16 vCPUs (Intel Xeon), summing to 3.9 min.", "BoltzTraP2, band interpolation and Boltzmann transport, 3 runs (14 atoms, 8 bands): from 3 s (82 irreducible k-points) to 5 s (614 irreducible k-points) on 4 vCPUs (AMD EPYC), summing to 11 s.", "Together these used 63 vCPU-minutes."]}}